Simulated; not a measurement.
{"material": "I4₁md NbP(001) on P-43m Cu₃NbS₄(100)", "family": "metals on semiconductors and insulators", "design": {"substrate": "Cu3NbS4", "film": "NbP", "fit": 1}, "method": "One abrupt interface between two stoichiometric slabs in vacuum, at 0 K, with the film strained to the substrate. The bulk runs that line the slabs up are on that build too, but HSE06's edges are from an earlier one, and keep the places that they have there against the middle of r²SCAN+rVV10's gap. Indices are on the axes of each space group's standard setting. Each crystal was relaxed beforehand in r²SCAN+rVV10 in VASP. The learned potential PET-MAD ranked its faces and endings, and with D3 chose the arrangement, and but for magnetic metals and some other magnets set the film's thinning and inner displacements and each slab's far face, which DFT holds as they are. On earlier builds of our DFT code (PAW, 480 eV, dipole correction), r²SCAN+rVV10 first relaxed up to 6 Å on each side of the interface, and the same atoms of each slab alone, for up to three pairs of endings. The reported pair is the one that then had the highest work of separation less the cost of its two cuts, which is the potential's less what the bare slabs gain in DFT. The (001) of NbP is cut with its metal outermost. Wherever its bare slab's outer plane isn't yet wholly of P, the method starts that slab again with its outer bilayer slid and turned over, so that each Nb lies over an atom of P in the next bilayer, and each P over one of Nb. The film is then joined to the substrate again. PET-MAD, with D3, tries 48 placings of the two relaxed slabs as rigid bodies, and r²SCAN+rVV10 relaxes the best. That cell ends 0.34 J/m² above the first, so the first is reported. In the reported joined cell, NbP's outer plane is still wholly of Nb. The other bare slab is the search's own, and may not be its lowest. Band edges are those of the unstrained bulk crystals in HSE06, plus any spin–orbit shift, lined up by the atoms' potentials in each slab's middle, and followed to the interface along any field there. The spin–orbit shifts of Cu₃NbS₄ are from r²SCAN in VASP.", "check_against_measurements": {"summary": "The barriers were compared with published measurements on 249 pairs, whatever face was measured and with a pair's two barriers related by its measured gap, and were 0.45 eV off for electrons and 0.53 for holes (root mean square), with the largest misses on wide gaps. Their differences between two substrates under one metal beat predicting none, though for electrons only narrowly without the gaps of over 5 eV, but those between two metals on one substrate didn't: they were 0.44 eV off against 0.38, though 70% of those measured at 0.2 eV or more had the right sign. The works were compared with those of 62 pairs, mostly from liquid drops on ceramics or glass and then raised by 28% (the median by which the solid metals' calculated surface energies exceed their liquids' measured surface tensions), and were 0.76 J/m² too high on average, most of all on nitrides, SiC and diamond, and their differences were worse than predicting none (1.04 against 0.54 J/m²). The dipole is unchecked. Where two metals' barriers were calculated to differ by 0.65 eV or more, the measured difference was typically a third of that, so a ranking of metals is the calculation's, and may not hold in real contacts. The 25 electron barriers that were calculated at 0.6 eV or less, with 1.5 eV or more for holes, were 0.5 eV too low on average. About a fifth of the library was added after this comparison: most of its magnets, ordered alloys and semimetals, every crystal of over 24 atoms, and those with Pr, Nd or a noble gas. Eleven electron barriers with those metals, seven of them Cr's, were then 0.77 eV off, or 0.43 without Cr on BN, which was 2.2 eV too low. Three more were stopped unfinished.", "properties": {"electron barrier": {"bar": "missed, with an error in a change of substrate of 0.63 eV, against a bar of 0.40 and 1.31 for predicting no change", "least_change_taken_as_resolved": "0.65 eV"}, "hole barrier": {"bar": "missed, with an error in a change of substrate of 0.80 eV, against a bar of 0.40 and 1.71 for predicting no change", "least_change_taken_as_resolved": "0.8 eV"}}, "failed": {"a barrier's change between two metals on one substrate": "an error of 0.44 eV, against a bar of 0.40 and 0.38 for predicting no change", "work of separation": "an error in a change of 1.04 J/m², against a bar of 0.45 and 0.54 for predicting no change"}}, "known_limit": "Against measurements of liquid metals on crystals with a gap, this method's works of separation did worse than predicting no change. They are those of ideal, clean faces, and can be many times the measured ones, above all on diamond, SiC and nitrides.", "warnings": ["Nothing tests how far the two crystals would react in time, or whether this interface could be grown. Other faces, endings or oxygen contents can give very different values."], "caution": "Some of these results are doubtful; see the notes after them.", "substrate": {"formula": "Cu3NbS4", "space_group": "P-43m", "lattice_lengths_A": [5.448, 5.448, 5.448], "face": "(100)", "cells_in_the_ending": 2, "outer_planes_before_relaxing": "Cu, S₄ at 1.4 Å, Cu₄Nb₂ at 2.7 Å", "on_the_relaxed_bare_face": "each element's outermost atom lies at a depth of 0.0 Å for S, 1.2 Å for Nb and 1.3 Å for Cu", "hse06_gap_eV": 2.58, "r2scan_rvv10_gap_without_spin_orbit_coupling_eV": 1.81, "spin_orbit_coupling_included": true, "bare_ionisation_energy_eV": 6.72, "bare_electron_affinity_eV": 4.14}, "film": {"formula": "NbP", "space_group": "I4_1md", "lattice_lengths_A": [3.334, 3.334, 11.399], "face": "(001)", "cells_in_the_ending": 1, "outer_planes_before_relaxing": "Nb, P at 0.9 Å, Nb at 2.8 Å", "on_the_relaxed_bare_face": "each element's outermost atom lies at a depth of 0.0 Å for P and 0.8 Å for Nb", "note": "The lattice lengths are the unstrained crystal's, and the bare levels the strained film's.", "bare_work_function_eV": 4.6}, "fit": "5 cells of NbP(001) on 2 of Cu₃NbS₄(100), with [2-10] along [011], in 59.4 Å² and 114 atoms; the film is strained by +3.3% and +3.3% in the plane and −2.8% along its normal", "values": {"electron_barrier_eV": 1.1, "hole_barrier_eV": 1.48, "work_of_separation_J_per_m2": 0.66, "shortest_distance_across_A": 2.29, "interface_dipole_eV": -0.64}, "standard_errors": {}, "definitions": {"electron_barrier_eV": "The substrate's conduction edge less the Fermi level.", "hole_barrier_eV": "The Fermi level less the substrate's valence edge.", "work_of_separation_J_per_m2": "The energy to part the interface into two relaxed slabs, with the film still strained.", "shortest_distance_across_A": "The shortest distance between an atom of the substrate and one of the film.", "interface_dipole_eV": "How far joining raises the film's levels against the substrate's, from where a common vacuum level puts them."}, "search": ["the learned potential PET-MAD, with D3's dispersion, relaxed 32 placings, and has a work of separation of 2.17 J/m² for this one, against its own bare slabs", "Cu₃NbS₄(100) is made neutral by a partly filled outer plane, and ends, before relaxing and in 2 cells of its face, in Cu, S₄ at 1.4 Å, Cu₄Nb₂ at 2.7 Å", "NbP ends, before relaxing and in one cell of its face, in Nb, P at 0.9 Å, Nb at 2.8 Å"], "other_endings": [], "bonding": "shortest distance across 2.29 Å (P–Cu, the film's atom first); contacts within 1.17 times their covalent radii and 0.7 Å of both atoms' shortest: P–Cu 1.7 per nm² at 2.29 Å, Nb–S 11.8 per nm² at 2.44–2.70 Å, Nb–Cu 8.4 per nm² at 2.63–2.96 Å, Nb–Nb 1.7 per nm² at 3.16 Å", "structure": {"cell_A": [[5.448, 5.448, 0.0], [-5.448, 5.448, 0.0], [0.0, 0.0, 48.0]], "symbols": "Cu S S S S Cu Cu Nb Cu Cu Nb S S S S Cu Cu S S S S Cu Cu Nb Cu Cu Nb S S S S Cu Cu S S S S Cu Cu Nb Cu Cu Nb S S S S Cu Cu S S S S Cu Cu Nb Cu Cu Nb S S S S Cu P Nb P Nb P Nb P Nb P Nb P Nb P Nb P Nb P Nb P Nb P Nb P Nb P Nb P Nb P Nb P Nb P Nb P Nb P Nb P Nb P Nb P Nb P Nb P Nb P Nb", "substrate_atoms": 64, "positions_from_the_learned_potential_A": [[2.72, 2.73, 7.15], [-1.37, 9.52, 8.31], [1.38, 1.38, 8.31], [-1.33, 4.11, 8.32], [1.34, 6.79, 8.32], [0.01, 8.11, 9.65], [2.66, 5.45, 9.65], [-2.72, 8.17, 9.68], [0.0, 2.78, 9.65], [-2.66, 5.45, 9.64], [-2.72, 2.73, 9.5], [1.39, 4.05, 11.0], [-1.39, 6.84, 11.0], [1.41, 9.49, 10.9], [4.04, 6.85, 10.9], [2.72, 2.72, 12.37], [-2.72, 2.72, 12.29], [-1.39, 9.51, 13.72], [1.39, 1.39, 13.72], [-1.39, 4.06, 13.72], [1.39, 6.84, 13.72], [0.0, 8.17, 15.05], [2.72, 5.45, 15.05], [2.72, 2.72, 15.05], [0.0, 2.72, 15.05], [-2.72, 5.45, 15.05], [2.72, 8.17, 15.05], [1.39, 4.06, 16.39], [-1.39, 6.84, 16.39], [-4.06, 4.06, 16.39], [-1.39, 1.39, 16.39], [2.72, 2.72, 17.78], [2.72, 8.17, 17.78], [-1.39, 9.51, 19.17], [1.39, 1.39, 19.17], [-1.39, 4.06, 19.17], [1.39, 6.84, 19.17], [0.0, 8.17, 20.5], [2.72, 5.45, 20.5], [2.72, 2.72, 20.5], [0.0, 2.72, 20.5], [-2.72, 5.45, 20.5], [2.72, 8.17, 20.5], [1.39, 4.06, 21.84], [-1.39, 6.84, 21.84], [-4.06, 4.06, 21.84], [-1.39, 1.39, 21.84], [-2.78, 8.09, 23.25], [-2.63, 2.81, 23.22], [3.9, 4.12, 24.4], [-3.79, 6.73, 24.75], [-1.37, 4.04, 24.64], [1.37, 6.99, 24.38], [0.02, 8.43, 25.43], [2.52, 5.47, 25.52], [-2.62, 8.25, 26.08], [0.02, 2.49, 25.68], [-2.34, 5.5, 26.27], [2.66, 8.21, 26.0], [1.16, 4.28, 27.03], [-0.78, 7.1, 27.07], [1.08, 9.79, 26.98], [4.08, 6.46, 26.8], [-0.95, 3.77, 27.62], [-0.78, 3.66, 40.85], [3.58, 6.93, 40.04], [-1.32, 5.3, 38.11], [-2.41, 3.12, 37.2], [0.32, 5.84, 35.34], [-0.77, 3.66, 34.44], [0.87, 4.2, 32.58], [-0.22, 2.02, 31.69], [-0.74, 3.69, 29.9], [3.56, 7.04, 29.07], [1.4, 8.02, 40.85], [0.31, 5.84, 40.04], [0.86, 9.66, 38.11], [-0.23, 7.48, 37.2], [-2.95, 4.75, 35.34], [1.41, 8.02, 34.44], [-2.41, 3.12, 32.57], [1.94, 6.39, 31.68], [1.36, 7.99, 29.83], [0.32, 5.84, 28.98], [0.31, 0.39, 40.85], [-0.78, 9.11, 40.04], [-0.23, 2.03, 38.11], [4.13, 5.3, 37.2], [1.41, 2.58, 35.34], [0.32, 0.4, 34.44], [-3.5, 6.38, 32.57], [0.85, 9.66, 31.66], [0.3, 0.43, 29.75], [-0.78, 8.97, 28.89], [2.49, 4.75, 40.85], [1.4, 2.57, 40.04], [1.95, 6.39, 38.11], [0.86, 4.21, 37.2], [3.59, 6.93, 35.34], [2.5, 4.75, 34.44], [4.13, 5.3, 32.57], [3.05, 3.12, 31.68], [2.58, 4.77, 29.8], [1.47, 2.68, 28.99], [-1.87, 6.93, 40.85], [-2.96, 4.75, 40.04], [3.04, 3.12, 38.11], [-3.5, 6.39, 37.2], [-0.77, 9.11, 35.34], [-1.86, 6.93, 34.44], [-0.23, 7.49, 32.58], [-1.31, 5.31, 31.7], [-1.92, 6.9, 29.83], [-2.99, 4.65, 29.01]], "relaxed_positions_A": [[2.72, 2.73, 7.15], [-1.37, 9.52, 8.31], [1.38, 1.38, 8.31], [-1.33, 4.11, 8.32], [1.34, 6.79, 8.32], [0.01, 8.11, 9.65], [2.66, 5.45, 9.65], [-2.72, 8.17, 9.68], [0.0, 2.78, 9.65], [-2.66, 5.45, 9.64], [-2.72, 2.73, 9.5], [1.39, 4.05, 11.0], [-1.39, 6.84, 11.0], [1.41, 9.49, 10.9], [4.04, 6.85, 10.9], [2.72, 2.72, 12.37], [-2.72, 2.72, 12.29], [-1.39, 9.51, 13.72], [1.39, 1.39, 13.72], [-1.39, 4.06, 13.72], [1.39, 6.84, 13.72], [0.0, 8.17, 15.05], [2.72, 5.45, 15.05], [2.72, 2.72, 15.05], [0.0, 2.72, 15.05], [-2.72, 5.45, 15.05], [2.72, 8.17, 15.05], [1.39, 4.06, 16.39], [-1.39, 6.84, 16.39], [-4.06, 4.06, 16.39], [-1.39, 1.39, 16.39], [2.72, 2.72, 17.78], [2.72, 8.17, 17.78], [-1.39, 9.51, 19.17], [1.39, 1.39, 19.17], [-1.39, 4.06, 19.17], [1.39, 6.84, 19.17], [0.0, 8.17, 20.5], [2.72, 5.45, 20.5], [2.72, 2.72, 20.5], [0.0, 2.72, 20.5], [-2.72, 5.45, 20.5], [2.72, 8.17, 20.5], [1.39, 4.06, 21.84], [-1.39, 6.84, 21.84], [-4.06, 4.06, 21.84], [-1.39, 1.39, 21.84], [-2.78, 8.07, 23.26], [-2.67, 2.79, 23.23], [3.88, 4.14, 24.37], [-3.8, 6.72, 24.77], [-1.39, 4.01, 24.62], [1.33, 6.98, 24.38], [-0.01, 8.44, 25.41], [2.48, 5.47, 25.52], [-2.63, 8.25, 26.12], [0.01, 2.49, 25.7], [-2.31, 5.48, 26.33], [2.66, 8.21, 26.03], [1.15, 4.28, 27.02], [-0.78, 7.12, 27.08], [1.03, 9.75, 27.03], [4.08, 6.44, 26.78], [-0.92, 3.75, 27.65], [-0.76, 3.68, 40.92], [3.6, 6.95, 40.11], [-1.3, 5.31, 38.19], [-2.39, 3.13, 37.27], [0.34, 5.86, 35.41], [-0.75, 3.68, 34.52], [0.89, 4.22, 32.65], [-0.19, 2.04, 31.75], [-0.72, 3.7, 29.93], [3.58, 7.05, 29.09], [1.42, 8.03, 40.92], [0.33, 5.86, 40.11], [0.88, 9.67, 38.19], [-0.21, 7.49, 37.27], [-2.93, 4.77, 35.41], [1.43, 8.04, 34.52], [-2.39, 3.14, 32.64], [1.97, 6.4, 31.73], [1.38, 7.99, 29.87], [0.33, 5.85, 28.98], [0.33, 0.41, 40.92], [-0.76, 9.12, 40.11], [-0.21, 2.04, 38.19], [4.15, 5.31, 37.27], [1.43, 2.59, 35.41], [0.34, 0.41, 34.52], [-3.48, 6.41, 32.64], [0.87, 9.68, 31.71], [0.32, 0.47, 29.81], [-0.77, 9.02, 28.9], [2.51, 4.76, 40.92], [1.42, 2.59, 40.11], [1.97, 6.4, 38.19], [0.88, 4.22, 37.27], [3.61, 6.95, 35.41], [2.52, 4.77, 34.52], [4.15, 5.31, 32.64], [3.07, 3.14, 31.73], [2.59, 4.81, 29.83], [1.5, 2.69, 28.99], [-1.85, 6.94, 40.92], [-2.94, 4.77, 40.11], [3.06, 3.13, 38.19], [-3.48, 6.4, 37.27], [-0.75, 9.13, 35.41], [-1.84, 6.95, 34.52], [-0.21, 7.5, 32.65], [-1.29, 5.33, 31.75], [-1.92, 6.9, 29.87], [-2.98, 4.67, 29.0]], "largest_force_eV_per_A": 0.039}, "notes_on_the_results": {"warnings": ["Cu₃NbS₄'s bare levels, and so the dipole, are those of its partly filled plane, and may be far from a real surface's. So may the line-up, where the crystals hardly bond.", "The joined cell has rearranged, moving an atom of Cu in Cu₃NbS₄ by 2.3 Å, and another search could end elsewhere.", "Alone, the slab of Cu₃NbS₄ has rearranged, moving an atom of Cu by 3.9 Å. Its bare levels are that slab's, and the work is measured against it.", "Alone, the slab of NbP has rearranged, moving an atom of Nb by 2.0 Å. Its bare levels are that slab's, and the work is measured against it.", "The new slab is one more start, and not a search of the face's reconstructions, and the second joined cell is one more placing. A lower joined cell would have a higher work, and could have another line-up and dipole. The comparison with measurements had each search's own bare slabs and joined cell, so it doesn't test a work that is found this way."]}, "run_times": ["structure search with the learned potential PET-MAD and D3 (114 atoms): 164 s on 16 vCPUs (AMD EPYC).", "r²SCAN+rVV10 potentials and edges of a bulk crystal in our DFT code (8 atoms): 8 s on 16 vCPUs (Intel Xeon).", "HSE06 band edges of a bulk crystal in our DFT code (8 atoms): 28 s on 16 vCPUs (AMD EPYC).", "r²SCAN+rVV10 relaxation of a slab in our DFT code, 3 runs (50 to 114 atoms): 45 to 263 s each on 16 vCPUs (Intel Xeon).", "r²SCAN+rVV10 single point of a slab in our DFT code, 3 runs (50 to 114 atoms): 30 to 233 s each on 16 vCPUs (AMD EPYC).", "r²SCAN+rVV10 single point of a slab in our DFT code, 2 runs (114 atoms): 126 to 130 s each on 16 vCPUs (AMD EPYC).", "r²SCAN+rVV10 single point of a slab in our DFT code, 3 runs (50 to 64 atoms): 37 to 68 s each on 8 vCPUs (AMD EPYC).", "potentials and band edges of a bulk crystal in our DFT code, in r²SCAN+rVV10 (8 atoms): 9 s on 16 vCPUs (Intel Xeon).", "r²SCAN+rVV10 relaxation of a slab in our DFT code (50 atoms): 59 s on 8 vCPUs (AMD EPYC).", "search of a film's placings with the learned potential PET-MAD and D3 (114 atoms): 49 s on 16 vCPUs (Intel Xeon).", "r²SCAN+rVV10 relaxation of a slab in our DFT code (114 atoms): 98 s on 16 vCPUs (AMD EPYC).", "HSE06 band edges of Cu₃NbS₄, at listed points and over the zone, in our DFT code (8 atoms): 17 s on 16 vCPUs (AMD EPYC)."]}